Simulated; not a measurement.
{"material": "Pm-3m TiRu(100) on Imm2 SrSi₆N₈(100)", "family": "metals on semiconductors and insulators", "design": {"substrate": "SrSi6N8", "film": "TiRu", "fit": 1}, "method": "One abrupt interface between two stoichiometric slabs in vacuum, at 0 K, with the film strained to the substrate. Each crystal was relaxed beforehand in r²SCAN+rVV10 in VASP. The learned potential PET-MAD ranked its faces and endings, and with D3 chose the arrangement, and but for a ferromagnet set the film's thinning and inner displacements and each slab's far face, which DFT holds as they are. r²SCAN+rVV10 in our DFT code (PAW, 480 eV, dipole correction) relaxed up to 6 Å on each side of the interface, and the same atoms of each slab alone, for up to three pairs of endings. The values are those of the pair with the highest work of separation less what its two cuts cost in the potential. Band edges are those of the unstrained bulk crystals in HSE06, plus any spin–orbit shift from r²SCAN in VASP, lined up by the atoms' potentials in each slab's middle, and followed to the interface along any field there.", "check_against_measurements": {"summary": "The barriers were compared with published measurements on 249 pairs, whatever face was measured and with a pair's two barriers related by its measured gap, and were 0.45 eV off for electrons and 0.53 for holes (root mean square), with the largest misses on wide gaps. Their differences between two substrates under one metal beat predicting none, though for electrons only narrowly without the gaps of over 5 eV, but those between two metals on one substrate didn't: they were 0.44 eV off against 0.38, though 70% of those measured at 0.2 eV or more had the right sign. The works were compared with those of 62 pairs, mostly from liquid drops on ceramics or glass and then raised by 28% (the median by which the solid metals' calculated surface energies exceed their liquids' measured surface tensions), and were 0.76 J/m² too high on average, most of all on nitrides, SiC and diamond, and their differences were worse than predicting none (1.04 against 0.54 J/m²). The dipole is unchecked. Where two metals' barriers were calculated to differ by 0.65 eV or more, the measured difference was typically a third of that, so a ranking of metals is the calculation's, and may not hold in real contacts. The 25 electron barriers that were calculated at 0.6 eV or less, with 1.5 eV or more for holes, were 0.5 eV too low on average. About a fifth of the library was added after this comparison: most of its magnets, ordered alloys and semimetals, every crystal of over 24 atoms, and those with Pr, Nd or a noble gas. Eleven electron barriers with those metals, seven of them Cr's, were then 0.77 eV off, or 0.43 without Cr on BN, which was 2.2 eV too low. Three more were stopped unfinished.", "properties": {"electron barrier": {"bar": "missed, with an error in a change of substrate of 0.63 eV, against a bar of 0.40 and 1.31 for predicting no change", "least_change_taken_as_resolved": "0.65 eV"}, "hole barrier": {"bar": "missed, with an error in a change of substrate of 0.80 eV, against a bar of 0.40 and 1.71 for predicting no change", "least_change_taken_as_resolved": "0.8 eV"}}, "failed": {"a barrier's change between two metals on one substrate": "an error of 0.44 eV, against a bar of 0.40 and 0.38 for predicting no change", "work of separation": "an error in a change of 1.04 J/m², against a bar of 0.45 and 0.54 for predicting no change"}}, "warnings": ["Nothing tests whether the two crystals would react, or whether this interface could be grown. Other faces, endings or oxygen contents can give very different values."], "caution": "Some of these results are doubtful; see the notes after them.", "substrate": {"formula": "SrSi6N8", "space_group": "Imm2", "lattice_lengths_A": [7.863, 9.268, 4.807], "face": "(100)", "cells_in_the_ending": 1, "outer_planes_before_relaxing": "N, Si₂N₂ at 0.8 Å, SrSi₂N₂ at 2.3 Å", "hse06_gap_eV": 4.44, "spin_orbit_coupling_included": true, "bare_ionisation_energy_eV": 7.42, "bare_electron_affinity_eV": 2.98}, "film": {"formula": "TiRu", "space_group": "Pm-3m", "lattice_lengths_A": [3.064, 3.064, 3.064], "face": "(100)", "cells_in_the_ending": 1, "outer_planes_before_relaxing": "Ti, Ru at 1.5 Å", "bare_work_function_eV": 3.92}, "fit": "9 cells of TiRu(100) on 2 of SrSi₆N₈(100), with [001] along [010], in 89.1 Å² and 222 atoms; the film is strained by +4.6% and +0.8% in the plane and −0.7% along its normal", "values": {"electron_barrier_eV": 1.67, "hole_barrier_eV": 2.77, "work_of_separation_J_per_m2": 3.44, "shortest_distance_across_A": 1.91, "interface_dipole_eV": -0.73}, "standard_errors": {}, "definitions": {"electron_barrier_eV": "The substrate's conduction edge less the Fermi level.", "hole_barrier_eV": "The Fermi level less the substrate's valence edge.", "work_of_separation_J_per_m2": "The energy to part the interface into two relaxed slabs, with the film still strained.", "shortest_distance_across_A": "The shortest distance between an atom of the substrate and one of the film.", "interface_dipole_eV": "How far joining raises the film's levels against the substrate's, from where a common vacuum level puts them."}, "search": ["the learned potential PET-MAD, with D3's dispersion, relaxed 32 placings of 2 pairs of endings, and has a work of separation of 3.65 J/m² for this one", "SrSi₆N₈ ends, before relaxing and in one cell of its face, in N, Si₂N₂ at 0.8 Å, SrSi₂N₂ at 2.3 Å", "TiRu ends, before relaxing and in one cell of its face, in Ti, Ru at 1.5 Å"], "other_endings": ["in the same DFT with TiRu ending in Ru, Ti at 1.5 Å, which ranks 0.61 J/m² behind: electron barrier 2.17 eV, hole barrier 2.27 eV, dipole −1.12 eV and work of separation 2.85 J/m²"], "bonding": "shortest distance across 1.91 Å (Ti–N, the film's atom first); contacts within 1.17 times their covalent radii and 0.7 Å of both atoms' shortest: Ti–N 11.2 per nm² at 1.91–2.40 Å, Ti–Si 9.0 per nm² at 2.54–2.76 Å", "structure": {"cell_A": [[0.0, 9.268, 0.0], [-9.613, 0.0, 0.0], [0.0, 0.0, 44.8]], "symbols": "N Si Si N N Sr Si Si N N N N Si Si N N Si Si N N Sr Si Si N N N N Si Si N N Si Si N N Sr Si Si N N N N Si Si N N Si Si N N Sr Si Si N N N N Si Si N N Si Si N N Sr Si Si N N N N Si Si N N Si Si N N Sr Si Si N N N N Si Si N N Si Si N N Sr Si Si N N N N Si Si N N Si Si N N Sr Si Si N N N N Si Si N N Si Si N N Sr Si Si N N N N Si Si N N Si Si N N Sr Si Si N N N N Si Si N Ru Ti Ru Ti Ru Ti Ru Ti Ru Ti Ru Ti Ru Ti Ru Ti Ru Ti Ru Ti Ru Ti Ru Ti Ru Ti Ru Ti Ru Ti Ru Ti Ru Ti Ru Ti Ru Ti Ru Ti Ru Ti Ru Ti Ru Ti Ru Ti Ru Ti Ru Ti Ru Ti Ru Ti Ru Ti Ru Ti Ru Ti Ru Ti Ru Ti Ru Ti Ru Ti Ru Ti", "substrate_atoms": 150, "positions_from_the_learned_potential_A": [[-4.46, 4.64, 6.61], [-0.22, 3.32, 7.4], [-0.22, 5.95, 7.41], [-1.66, 2.55, 7.43], [-1.66, 6.73, 7.43], [-0.06, 9.26, 9.07], [-2.43, 5.91, 8.71], [-2.43, 3.36, 8.71], [-4.11, 6.42, 8.8], [-4.11, 2.85, 8.79], [-1.75, 6.45, 10.25], [-1.75, 2.81, 10.25], [-0.04, 6.13, 10.4], [-0.04, 3.14, 10.4], [-2.19, 9.27, 10.43], [-4.5, 4.63, 11.05], [-2.46, 7.76, 11.15], [-2.46, 1.51, 11.15], [-4.17, 7.45, 11.31], [-4.17, 1.81, 11.3], [-2.4, 4.63, 12.74], [-0.09, 1.18, 12.74], [-0.09, 8.09, 12.74], [-1.75, 1.7, 12.74], [-1.75, 7.57, 12.74], [-4.16, 1.83, 14.17], [-4.16, 7.44, 14.17], [-2.46, 1.49, 14.34], [-2.46, 7.78, 14.34], [-4.54, 4.63, 14.38], [-2.14, 0.0, 15.03], [-0.05, 3.15, 15.07], [-0.05, 6.12, 15.07], [-1.76, 2.81, 15.24], [-1.76, 6.46, 15.24], [-0.0, 0.0, 16.67], [-2.49, 5.81, 16.67], [-2.49, 3.46, 16.67], [-4.16, 6.34, 16.67], [-4.16, 2.93, 16.67], [-1.76, 6.46, 18.1], [-1.76, 2.81, 18.1], [-0.05, 6.12, 18.27], [-0.05, 3.15, 18.27], [-2.14, 0.0, 18.31], [-4.54, 4.63, 18.97], [-2.46, 7.78, 19.0], [-2.46, 1.49, 19.0], [-4.16, 7.44, 19.17], [-4.16, 1.83, 19.17], [-2.4, 4.63, 20.6], [-0.09, 1.18, 20.6], [-0.09, 8.09, 20.6], [-1.75, 1.7, 20.6], [-1.75, 7.57, 20.6], [-4.16, 1.82, 22.03], [-4.17, 7.44, 22.03], [-2.45, 1.49, 22.19], [-2.45, 7.77, 22.19], [-4.6, 4.63, 22.21], [-2.18, 9.27, 22.93], [-0.0, 3.12, 22.98], [-0.0, 6.14, 22.98], [-1.71, 2.78, 23.1], [-1.71, 6.48, 23.1], [-9.47, 9.27, 24.2], [-2.51, 5.82, 24.48], [-2.5, 3.44, 24.48], [-4.13, 6.41, 24.42], [-4.13, 2.85, 24.42], [-2.0, 6.5, 26.0], [-2.0, 2.76, 26.01], [-0.23, 6.35, 26.11], [-0.23, 2.93, 26.11], [-4.25, 4.63, 26.56], [-9.26, 4.64, 6.61], [-5.03, 3.32, 7.4], [-5.03, 5.95, 7.41], [-6.46, 2.55, 7.43], [-6.46, 6.73, 7.43], [-4.87, 9.26, 9.07], [-7.24, 5.91, 8.71], [-7.24, 3.36, 8.71], [-8.91, 6.42, 8.8], [-8.91, 2.85, 8.79], [-6.56, 6.45, 10.25], [-6.56, 2.81, 10.25], [-4.85, 6.13, 10.4], [-4.85, 3.14, 10.4], [-7.0, 9.27, 10.43], [-9.31, 4.63, 11.05], [-7.26, 7.76, 11.15], [-7.26, 1.51, 11.15], [-8.97, 7.45, 11.31], [-8.97, 1.81, 11.3], [-7.21, 4.63, 12.74], [-4.9, 1.18, 12.74], [-4.9, 8.09, 12.74], [-6.56, 1.7, 12.74], [-6.56, 7.57, 12.74], [-8.97, 1.83, 14.17], [-8.97, 7.44, 14.17], [-7.26, 1.49, 14.34], [-7.26, 7.78, 14.34], [-9.35, 4.63, 14.38], [-6.94, 0.0, 15.03], [-4.86, 3.15, 15.07], [-4.86, 6.12, 15.07], [-6.56, 2.81, 15.24], [-6.56, 6.46, 15.24], [-4.81, 0.0, 16.67], [-7.3, 5.81, 16.67], [-7.3, 3.46, 16.67], [-8.96, 6.34, 16.67], [-8.96, 2.93, 16.67], [-6.56, 6.46, 18.1], [-6.56, 2.81, 18.1], [-4.86, 6.12, 18.27], [-4.86, 3.15, 18.27], [-6.94, 0.0, 18.31], [-9.35, 4.63, 18.97], [-7.26, 7.78, 19.0], [-7.26, 1.49, 19.0], [-8.97, 7.44, 19.17], [-8.97, 1.83, 19.17], [-7.21, 4.63, 20.6], [-4.9, 1.18, 20.6], [-4.9, 8.09, 20.6], [-6.56, 1.7, 20.6], [-6.56, 7.57, 20.6], [-8.96, 1.81, 22.05], [-8.96, 7.46, 22.05], [-7.26, 1.49, 22.21], [-7.26, 7.77, 22.21], [-9.27, 4.63, 22.36], [-6.97, 9.26, 22.94], [-4.9, 3.15, 22.9], [-4.9, 6.12, 22.9], [-6.58, 2.77, 23.19], [-6.58, 6.49, 23.19], [-4.66, 9.27, 24.21], [-7.28, 5.84, 24.68], [-7.28, 3.42, 24.68], [-8.94, 6.5, 24.59], [-8.94, 2.77, 24.59], [-6.38, 6.3, 26.11], [-6.38, 2.97, 26.11], [-4.63, 6.26, 26.07], [-4.63, 3.01, 26.07], [-0.28, 4.64, 26.43], [-4.32, 6.18, 38.19], [-5.93, 4.63, 37.0], [-4.32, 6.18, 35.35], [-5.93, 4.63, 33.91], [-4.32, 6.17, 32.29], [-5.9, 4.63, 30.84], [-4.34, 6.2, 29.21], [-6.08, 4.63, 27.69], [-4.32, 9.27, 38.19], [-5.93, 7.72, 37.0], [-4.32, 9.27, 35.35], [-5.93, 7.72, 33.91], [-4.32, 9.26, 32.3], [-5.89, 7.73, 30.82], [-4.34, 9.27, 29.2], [-5.98, 7.63, 27.72], [-4.32, 3.09, 38.19], [-5.93, 1.54, 37.0], [-4.32, 3.09, 35.35], [-5.93, 1.54, 33.91], [-4.32, 3.09, 32.29], [-5.89, 1.53, 30.82], [-4.34, 3.06, 29.22], [-5.98, 1.64, 27.72], [-1.12, 6.18, 38.19], [-2.72, 4.63, 37.0], [-1.12, 6.18, 35.35], [-2.73, 4.63, 33.91], [-1.14, 6.18, 32.35], [-2.74, 4.63, 30.77], [-1.14, 6.19, 29.36], [-2.38, 4.63, 27.44], [-1.12, 9.27, 38.19], [-2.72, 7.72, 37.0], [-1.12, 9.27, 35.35], [-2.73, 7.72, 33.91], [-1.15, 9.26, 32.32], [-2.76, 7.73, 30.79], [-1.18, 9.26, 29.24], [-2.77, 7.59, 27.63], [-1.12, 3.09, 38.19], [-2.72, 1.54, 37.0], [-1.12, 3.09, 35.35], [-2.73, 1.54, 33.91], [-1.14, 3.08, 32.35], [-2.76, 1.53, 30.79], [-1.14, 3.07, 29.36], [-2.77, 1.67, 27.63], [-7.53, 6.18, 38.19], [-9.13, 4.63, 37.0], [-7.53, 6.18, 35.35], [-9.14, 4.63, 33.91], [-7.52, 6.18, 32.37], [-9.14, 4.63, 31.0], [-7.51, 6.19, 29.4], [-9.12, 4.63, 28.14], [-7.53, 9.27, 38.19], [-9.13, 7.72, 37.0], [-7.53, 9.27, 35.35], [-9.14, 7.72, 33.91], [-7.52, 9.26, 32.34], [-9.14, 7.73, 30.96], [-7.49, 9.26, 29.31], [-9.13, 7.74, 28.11], [-7.53, 3.09, 38.19], [-9.13, 1.54, 37.0], [-7.53, 3.09, 35.35], [-9.14, 1.54, 33.91], [-7.52, 3.08, 32.37], [-9.14, 1.53, 30.96], [-7.51, 3.07, 29.4], [-9.13, 1.53, 28.11]], "relaxed_positions_A": [[-4.46, 4.64, 6.61], [-0.22, 3.32, 7.4], [-0.22, 5.95, 7.41], [-1.66, 2.55, 7.43], [-1.66, 6.73, 7.43], [-0.06, 9.26, 9.07], [-2.43, 5.91, 8.71], [-2.43, 3.36, 8.71], [-4.11, 6.42, 8.8], [-4.11, 2.85, 8.79], [-1.75, 6.45, 10.25], [-1.75, 2.81, 10.25], [-0.04, 6.13, 10.4], [-0.04, 3.14, 10.4], [-2.19, 9.27, 10.43], [-4.5, 4.63, 11.05], [-2.46, 7.76, 11.15], [-2.46, 1.51, 11.15], [-4.17, 7.45, 11.31], [-4.17, 1.81, 11.3], [-2.4, 4.63, 12.74], [-0.09, 1.18, 12.74], [-0.09, 8.09, 12.74], [-1.75, 1.7, 12.74], [-1.75, 7.57, 12.74], [-4.16, 1.83, 14.17], [-4.16, 7.44, 14.17], [-2.46, 1.49, 14.34], [-2.46, 7.78, 14.34], [-4.54, 4.63, 14.38], [-2.14, 0.0, 15.03], [-0.05, 3.15, 15.07], [-0.05, 6.12, 15.07], [-1.76, 2.81, 15.24], [-1.76, 6.46, 15.24], [-0.0, 0.0, 16.67], [-2.49, 5.81, 16.67], [-2.49, 3.46, 16.67], [-4.16, 6.34, 16.67], [-4.16, 2.93, 16.67], [-1.76, 6.46, 18.1], [-1.76, 2.81, 18.1], [-0.05, 6.12, 18.27], [-0.05, 3.15, 18.27], [-2.14, 0.0, 18.31], [-4.54, 4.63, 18.97], [-2.46, 7.78, 19.0], [-2.46, 1.49, 19.0], [-4.16, 7.44, 19.17], [-4.16, 1.83, 19.17], [-2.4, 4.63, 20.6], [-0.09, 1.18, 20.6], [-0.09, 8.09, 20.6], [-1.75, 1.7, 20.6], [-1.75, 7.57, 20.6], [-4.16, 1.83, 22.02], [-4.16, 7.44, 22.02], [-2.45, 1.51, 22.2], [-2.45, 7.76, 22.2], [-4.63, 4.63, 22.16], [-2.18, 9.27, 22.92], [-0.0, 3.14, 22.98], [-0.0, 6.12, 22.98], [-1.72, 2.82, 23.07], [-1.72, 6.45, 23.07], [-9.53, 9.27, 24.28], [-2.5, 5.85, 24.51], [-2.5, 3.42, 24.51], [-4.14, 6.39, 24.41], [-4.14, 2.87, 24.41], [-1.97, 6.71, 25.92], [-1.97, 2.56, 25.92], [-0.26, 6.34, 26.13], [-0.26, 2.92, 26.13], [-4.22, 4.63, 26.54], [-9.26, 4.64, 6.61], [-5.03, 3.32, 7.4], [-5.03, 5.95, 7.41], [-6.46, 2.55, 7.43], [-6.46, 6.73, 7.43], [-4.87, 9.26, 9.07], [-7.24, 5.91, 8.71], [-7.24, 3.36, 8.71], [-8.91, 6.42, 8.8], [-8.91, 2.85, 8.79], [-6.56, 6.45, 10.25], [-6.56, 2.81, 10.25], [-4.85, 6.13, 10.4], [-4.85, 3.14, 10.4], [-7.0, 9.27, 10.43], [-9.31, 4.63, 11.05], [-7.26, 7.76, 11.15], [-7.26, 1.51, 11.15], [-8.97, 7.45, 11.31], [-8.97, 1.81, 11.3], [-7.21, 4.63, 12.74], [-4.9, 1.18, 12.74], [-4.9, 8.09, 12.74], [-6.56, 1.7, 12.74], [-6.56, 7.57, 12.74], [-8.97, 1.83, 14.17], [-8.97, 7.44, 14.17], [-7.26, 1.49, 14.34], [-7.26, 7.78, 14.34], [-9.35, 4.63, 14.38], [-6.94, 0.0, 15.03], [-4.86, 3.15, 15.07], [-4.86, 6.12, 15.07], [-6.56, 2.81, 15.24], [-6.56, 6.46, 15.24], [-4.81, 0.0, 16.67], [-7.3, 5.81, 16.67], [-7.3, 3.46, 16.67], [-8.96, 6.34, 16.67], [-8.96, 2.93, 16.67], [-6.56, 6.46, 18.1], [-6.56, 2.81, 18.1], [-4.86, 6.12, 18.27], [-4.86, 3.15, 18.27], [-6.94, 0.0, 18.31], [-9.35, 4.63, 18.97], [-7.26, 7.78, 19.0], [-7.26, 1.49, 19.0], [-8.97, 7.44, 19.17], [-8.97, 1.83, 19.17], [-7.21, 4.63, 20.6], [-4.9, 1.18, 20.6], [-4.9, 8.09, 20.6], [-6.56, 1.7, 20.6], [-6.56, 7.57, 20.6], [-8.96, 1.81, 22.04], [-8.96, 7.46, 22.04], [-7.26, 1.5, 22.23], [-7.26, 7.77, 22.23], [-9.27, 4.63, 22.3], [-6.96, 9.27, 22.94], [-4.9, 3.16, 22.91], [-4.9, 6.11, 22.91], [-6.58, 2.78, 23.18], [-6.58, 6.49, 23.18], [-4.64, 9.27, 24.26], [-7.29, 5.84, 24.7], [-7.29, 3.42, 24.7], [-8.95, 6.45, 24.58], [-8.95, 2.82, 24.58], [-6.4, 6.33, 26.12], [-6.4, 2.94, 26.12], [-4.65, 6.27, 26.08], [-4.65, 3.0, 26.08], [-0.44, 4.63, 26.43], [-4.34, 6.18, 38.18], [-5.94, 4.63, 36.99], [-4.34, 6.18, 35.34], [-5.94, 4.63, 33.9], [-4.33, 6.18, 32.31], [-5.92, 4.63, 30.88], [-4.36, 6.2, 29.26], [-6.06, 4.63, 27.78], [-4.34, 9.27, 38.18], [-5.94, 7.72, 36.99], [-4.34, 9.27, 35.34], [-5.94, 7.72, 33.9], [-4.34, 9.27, 32.3], [-5.91, 7.73, 30.85], [-4.35, 9.27, 29.18], [-5.99, 7.6, 27.8], [-4.34, 3.09, 38.18], [-5.94, 1.54, 36.99], [-4.34, 3.09, 35.34], [-5.94, 1.54, 33.9], [-4.33, 3.09, 32.31], [-5.91, 1.53, 30.85], [-4.36, 3.07, 29.26], [-5.99, 1.66, 27.8], [-1.13, 6.18, 38.18], [-2.74, 4.63, 36.99], [-1.13, 6.18, 35.34], [-2.74, 4.63, 33.9], [-1.16, 6.18, 32.35], [-2.76, 4.63, 30.82], [-1.16, 6.2, 29.38], [-2.46, 4.63, 27.59], [-1.13, 9.27, 38.18], [-2.74, 7.72, 36.99], [-1.13, 9.27, 35.34], [-2.74, 7.72, 33.9], [-1.16, 9.27, 32.33], [-2.77, 7.74, 30.81], [-1.2, 9.27, 29.28], [-2.79, 7.58, 27.64], [-1.13, 3.09, 38.18], [-2.74, 1.54, 36.99], [-1.13, 3.09, 35.34], [-2.74, 1.54, 33.9], [-1.16, 3.08, 32.35], [-2.77, 1.53, 30.81], [-1.16, 3.07, 29.38], [-2.79, 1.69, 27.64], [-7.54, 6.18, 38.18], [-9.15, 4.63, 36.99], [-7.54, 6.18, 35.34], [-9.15, 4.63, 33.9], [-7.53, 6.18, 32.36], [-9.16, 4.63, 30.99], [-7.52, 6.18, 29.41], [-9.17, 4.63, 28.12], [-7.54, 9.27, 38.18], [-9.15, 7.72, 36.99], [-7.54, 9.27, 35.34], [-9.15, 7.72, 33.9], [-7.53, 9.27, 32.34], [-9.16, 7.74, 30.96], [-7.48, 9.27, 29.32], [-9.12, 7.72, 28.13], [-7.54, 3.09, 38.18], [-9.15, 1.54, 36.99], [-7.54, 3.09, 35.34], [-9.15, 1.54, 33.9], [-7.53, 3.09, 32.36], [-9.16, 1.53, 30.96], [-7.52, 3.09, 29.41], [-9.12, 1.55, 28.13]], "largest_force_eV_per_A": 0.026}, "notes_on_the_results": {"known_limit": "An outer plane is only partly filled on SrSi₆N₈(100) (which keeps N of a plane of Si₂N₃). Such a face's bare levels may be far from a real surface's, and so may the line-up where the crystals hardly bond. Against measurements of liquid metals on crystals with a gap, this method's works of separation did worse than predicting no change. They are those of ideal, clean faces, and can be many times the measured ones, above all on diamond, SiC and nitrides. Where a line on other endings gives only their values, their warnings weren't printed. Such an ending may have a field, charge in its bands, next to no gap or rearranged atoms, as about half of those in a test of junctions did. Our DFT code often warns that a k-mesh, which is shifted off Γ, lacks the crystal's symmetry. For 107 bulk crystals with that warning, the HSE06 gaps were within 0.1 eV of VASP's. Its effect on the slabs is untested."}, "run_times": ["structure search with the learned potential PET-MAD and D3 (222 atoms): 554 s on 16 vCPUs (AMD EPYC).", "r²SCAN+rVV10 potentials and edges of a bulk crystal in our DFT code (15 atoms): 15 s on 16 vCPUs (Intel Xeon).", "HSE06 band edges of a bulk crystal in our DFT code (15 atoms): 12 s on 16 vCPUs (AMD EPYC).", "r²SCAN+rVV10 relaxation of a slab in our DFT code, 5 runs (72 to 222 atoms): 54 to 1,242 s each on 16 vCPUs (AMD EPYC, Intel Xeon).", "r²SCAN+rVV10 single point of a slab in our DFT code, 2 runs (222 atoms): 253 to 348 s each on 60 vCPUs (AMD EPYC).", "r²SCAN+rVV10 single point of a slab in our DFT code, 3 runs (72 to 150 atoms): 95 to 125 s each on 16 vCPUs (AMD EPYC, Intel Xeon)."]}